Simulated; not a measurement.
{"property": "nucleation of a metal on a surface: a small cluster, flat against heaped", "metal": "Sn", "atoms": 3, "substrate": "Ti(0001)", "series": ["Sn clusters on Ti(0001), by the number of atoms", "Clusters of 3 atoms on Ti(0001), by the metal", "Clusters of 3 Sn atoms, by the substrate"], "slab": "The slab was cut from the bulk crystal, and its lowest 32 atoms are held. Its cell has 64 atoms.", "method": "Plane-wave PAW DFT, with a dipole correction, a 3×3 k-mesh and 0.15 eV of Gaussian smearing, from which the energies are extrapolated to none. PBEsol (cutoff 420 eV) chose the structures. r²SCAN+rVV10 (450 eV) and RPBE (420 eV) relaxed those again wherever they give a value, with no wider search. Each of these has its own lattice constant, with r²SCAN+rVV10's c/a. In the DFT code each final energy had a search for lower electronic states with collinear spins, which doesn't try every magnetic order. There is no spin–orbit, zero-point or thermal term, and no vibrations were calculated. The free atom is in each method's lowest state, which needn't be the real atom's.", "search": "The learned potentials PET-MAD-S v1.6.0 and PET-OMat-S v1.0.0 (with D3) relaxed 220 random, grown and altered starts, and any that split or came within 4.3 Å of its periodic image was dropped. PBEsol at 420 eV on a 2×2 k-mesh shifted off Γ began to relax 7 of their low structures, and went on with 3, of which 2 had the full settings. A potential also chose some of the relaxations' steps, but every structure here ends on DFT's own forces (at most 0.06 eV/Å, or 0.08 in the other relaxed methods).", "definitions": "A cluster is heaped if an atom sits on top of others, or stands over 1.2 Å above one and clearly further from the slab, so an upright one counts. Any other is called flat, and can be tilted, puckered or even three-dimensional. Either may be a saddle. One under which a bond of the slab has parted counts apart, as reacted. Reactions, alloying and defects weren't searched for. But for their difference, the energies are of the lower of flat and heaped, and a positive binding is a gain.", "known_errors": "This method missed our own marks against measurements. In r²SCAN+rVV10, dimers' binding on metals had a median error of 47% (0.09 eV; always guessing the measured median gives 34%), too strong in 6 of 14, with the right sign in 10 of 11 changes over 0.1 eV. Lone atoms' binding, nearly all on metals, had a median error of 26% (0.53 eV; always guessing the measured median gives 15%), too strong in 21 of 26, with the right sign in 48 of 62 changes over 0.1 eV. Whether the flat cluster of six is the lower gave the observed wetting in 50 of 59 pairs, and wrongly said 'wets' in 9 and 'does not wet' in 0, while guessing that metals alone are wetted gets 50. No nitride, silica or passivated face was among these. A search of twice the effort from another seed, on 25 random pairs of this sort, ended over 0.1 eV lower for 8 of 129 structures and as much higher for 1 (by at most 1.2 eV, or 11% of that one's binding against free atoms). It found 6 forms that the first hadn't, and missed 3. With a denser mesh (and a metal one layer thicker) or a wider sheet, the binding per atom of 12 clusters of four against free atoms moved by at most 0.09 eV (2%). Heaped less flat moved by at most 0.11 eV (10% of its mean size), but for one case whose new search missed the lowest heap, by 2.0 eV.", "doubts": ["Some of these results are doubtful; see the notes after them."], "energies_eV": {"binding per atom, against lone adatoms": {"PBEsol": 0.14, "r²SCAN+rVV10": 0.1, "RPBE": 0.02}, "binding of the last atom, against a lone adatom": {"PBEsol": 0.26, "r²SCAN+rVV10": 0.06, "RPBE": -0.01}, "binding per atom, against free atoms": {"PBEsol": 4.7, "r²SCAN+rVV10": 4.42, "RPBE": 3.81}}, "agreement_on_the_sign": {"binding per atom, against lone adatoms": "too close to tell, as a value is within 0.04 eV of zero"}, "forms_not_found": {"heaped": "The potentials' search gave no heaped structure, so DFT tried none."}, "structures_in_PBEsol": {"surface_cell_ang": [[11.6, 0.0], [5.8, 10.05]], "flat": {"shape": "planar", "raised_atoms": 0, "distances_between_neighbours_ang": [3.13, 3.14, 3.14], "each_atom's_nearest_in_the_slab_ang": ["Ti 2.71, Ti 2.98, Ti 3.11", "Ti 2.71, Ti 2.98, Ti 3.11", "Ti 2.71, Ti 2.98, Ti 3.11"], "heights_over_the_clean_slab's_highest_atom_but_H_ang": [2.23, 2.23, 2.23], "largest_move_of_a_slab_atom_but_H_ang": 0.31, "atoms'_Hirshfeld_moments_muB": [0.0, 0.0, 0.0], "moment_of_the_cell_muB": 12.8, "work_function_eV": 4.59, "binding_within_the_cluster_lifted_off_and_frozen_eV": 5.64, "binding_of_that_frozen_cluster_to_the_slab_eV": 8.47, "distance_to_its_periodic_image_ang": 9.0, "atoms_from_its_middle_ang": ["Sn -1.81 -0.04 0.00", "Sn 0.94 -1.55 0.00", "Sn 0.86 1.59 0.00"], "nearest_slab_atoms_ang": ["Ti 1.44 -2.55 -2.47", "Ti -2.92 0.02 -2.47", "Ti 1.48 2.52 -2.47", "Ti 0.00 0.00 -2.37", "Ti -1.42 2.38 -1.96", "Ti 2.77 0.04 -1.96", "Ti -1.35 -2.42 -1.96"]}}, "lone_adatom": {"binding_against_the_free_atom_eV": {"PBEsol": 4.56, "r²SCAN+rVV10": 4.32, "RPBE": 3.78}, "in_PBEsol": {"each_atom's_nearest_in_the_slab_ang": ["Ti 2.74, Ti 2.80, Ti 2.88"], "heights_over_the_clean_slab's_highest_atom_but_H_ang": [2.18], "largest_move_of_a_slab_atom_but_H_ang": 0.17, "atoms'_Hirshfeld_moments_muB": [0.0], "moment_of_the_cell_muB": 15.2, "work_function_eV": 4.52}}, "free_atom's_unpaired_electrons": {"PBEsol": 2.0, "r²SCAN+rVV10": 2.0, "RPBE": 2.0}, "clean_slab_in_PBEsol": {"work_function_eV": 4.47}, "other_runs": "Those of the lone adatom, the clean slab and the other references are in this pair's record of two atoms, and each smaller cluster's in its own.", "notes_on_the_results": {"doubts": ["The program questioned the state or energy of the lone adatom in PBEsol (unconfirmed_state), the flat cluster of 2 in PBEsol (unconfirmed_state), the heaped cluster of 2 in PBEsol (unconfirmed_state), the flat cluster in PBEsol (unconfirmed_state), the clean slab in PBEsol (unconfirmed_state) and the free atom in PBEsol (fractionally_occupied_shell).", "The clean slab is magnetic in PBEsol, r²SCAN+rVV10 and RPBE, which may be an artefact, and the energies there include whatever of that magnetism the metal quenches."]}, "run_times": ["search for a cluster's structures on the learned potential PET-MAD-S v1.6.0 (67 atoms): 430 s on 8 vCPUs (AMD EPYC).", "search for a cluster's structures on the learned potential PET-OMat-S v1.0.0 (67 atoms): 191 s on 8 vCPUs (AMD EPYC).", "PBEsol points of a first look at a cluster (first steps chosen on PET-MAD-S v1.6.0, corrected to them), in the DFT code, 5 runs (67 atoms): 239 to 724 s each on 8 vCPUs (AMD EPYC, AMD EPYC 9755, Intel Xeon).", "PBEsol points of a first look at a cluster (first steps chosen on PET-OMat-S v1.0.0, corrected to them), in the DFT code, 2 runs (67 atoms): 243 to 317 s each on 8 vCPUs (AMD EPYC, AMD EPYC 9755).", "PBEsol points that relax a cluster (first steps chosen on PET-MAD-S v1.6.0, corrected to them), in the DFT code, 2 runs (67 atoms): 182 to 371 s each on 8 vCPUs (AMD EPYC, Intel Xeon).", "PBEsol points that relax a cluster, with the search for lower states (first steps chosen on PET-OMat-S v1.0.0, corrected to them), in the DFT code (67 atoms): 1,771 s on 16 vCPUs (AMD EPYC).", "PBEsol points that relax a cluster, with the search for lower states (first steps chosen on PET-MAD-S v1.6.0, corrected to them), in the DFT code (67 atoms): 1,589 s on 16 vCPUs (Intel Xeon).", "r²SCAN+rVV10 points that relax a cluster, with the search for lower states (first steps chosen on PET-OMat-S v1.0.0, corrected to them), in the DFT code (67 atoms): 496 s on 16 vCPUs (AMD EPYC).", "RPBE points that relax a cluster, with the search for lower states (first steps chosen on PET-OMat-S v1.0.0, corrected to them), in the DFT code (67 atoms): 673 s on 16 vCPUs (Intel Xeon).", "PBEsol single points of a cluster lifted off its slab, with the search for lower states, in the DFT code (3 atoms): 15 s on 8 vCPUs (AMD EPYC 9755)."]}